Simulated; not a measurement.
{"series": "Ni clusters on bare TiN(111), ending in Ti", "what_changes": "the number of atoms", "about": "These values are gathered from the members' own records, and the series may have further members that aren't given here. A pair of members is compared in the methods that have both. The methods disagree on it if two put it in opposite orders, each by more than any stated margin, and it's otherwise too close to tell if one is within that margin. Signs are counted likewise. A percentage is null where the mean size is within the margin. Agreement between methods doesn't show that they're right.", "quantities": [{"quantity": "binding of the last atom, against a lone adatom, in eV", "methods_and_checks": ["Slab DFT in our DFT code, on the lowest flat and heaped clusters that a search with learned potentials and DFT found. Each semilocal method relaxed those, and any hybrid's or VASP's values are single points. A positive binding is a gain. One that breaks or much stretches a bond of the slab counts as reacted, and is used only where no other was found, or where most clusters react. A cluster is heaped if an atom sits on top of others, or stands over 1.2 Å above one and clearly further from the slab, so an upright one counts. Any other is called flat, and can be tilted, puckered or even three-dimensional. Either may be a saddle. This method missed our own marks against measurements. In r²SCAN+rVV10, dimers' binding on metals had a median error of 47% (0.09 eV; always guessing the measured median gives 34%), too strong in 6 of 14, with the right sign in 10 of 11 changes over 0.1 eV. Lone atoms' binding, nearly all on metals, had a median error of 26% (0.53 eV; always guessing the measured median gives 15%), too strong in 21 of 26, with the right sign in 48 of 62 changes over 0.1 eV. Whether the flat cluster of six is the lower gave the observed wetting in 50 of 59 pairs, and wrongly said 'wets' in 9 and 'does not wet' in 0, while guessing that metals alone are wetted gets 50. No nitride, silica or passivated face was among these. The search can miss a form's lowest cluster, and the slab, its mesh or a sheet's cell can be too small. A search of twice the effort from another seed, on 25 random pairs whose surface mostly stays intact, ended over 0.1 eV lower for 8 of 129 structures and as much higher for 1 (by at most 1.2 eV, or 11% of that one's binding against free atoms). It found 6 forms that the first hadn't, and missed 3. With a denser mesh (and a metal one layer thicker) or a wider sheet, the binding per atom of 12 clusters of four against free atoms moved by at most 0.09 eV (2%). Heaped less flat moved by at most 0.11 eV (10% of its mean size), but for one case whose new search missed the lowest heap, by 2.0 eV."], "members": [{"member": "2 atoms", "note": "Its own record lists doubts.", "PBEsol": 0.22, "r²SCAN+rVV10": 0.22, "RPBE": 0.15}, {"member": "3 atoms", "note": "Its own record lists doubts.", "PBEsol": 0.48, "r²SCAN+rVV10": 0.48, "RPBE": 0.34}, {"member": "4 atoms", "note": "Its own record lists doubts.", "PBEsol": 0.3, "r²SCAN+rVV10": 0.29, "RPBE": 0.19}, {"member": "5 atoms", "note": "Its own record lists doubts.", "PBEsol": 0.58, "r²SCAN+rVV10": 0.55, "RPBE": 0.42}, {"member": "6 atoms", "note": "Its own record lists doubts.", "PBEsol": 0.68, "r²SCAN+rVV10": 0.59, "RPBE": 0.53}], "agreement": {"margin": 0.05, "r²SCAN+rVV10 against PBEsol": {"on_each_member's_sign": {"agree": 5, "disagree": 0}, "on_each_pair's_order": {"agree": 9, "disagree": 0, "too_close_to_tell": 1}, "mean_difference": -0.026, "mean_absolute_difference_as_percent_of_the_mean_size": 5.8, "mean_absolute_difference_in_changes_between_members_as_percent_of_their_mean_size": 17.5}, "RPBE against PBEsol": {"on_each_member's_sign": {"agree": 5, "disagree": 0}, "on_each_pair's_order": {"agree": 9, "disagree": 0, "too_close_to_tell": 1}, "mean_difference": -0.126, "mean_absolute_difference_as_percent_of_the_mean_size": 27.9, "mean_absolute_difference_in_changes_between_members_as_percent_of_their_mean_size": 18.3}}}, {"quantity": "energy per atom over the bulk metal, in eV", "methods_and_checks": ["Slab DFT in our DFT code, on the lowest flat and heaped clusters that a search with learned potentials and DFT found. Each semilocal method relaxed those, and any hybrid's or VASP's values are single points. A positive binding is a gain. One that breaks or much stretches a bond of the slab counts as reacted, and is used only where no other was found, or where most clusters react. A cluster is heaped if an atom sits on top of others, or stands over 1.2 Å above one and clearly further from the slab, so an upright one counts. Any other is called flat, and can be tilted, puckered or even three-dimensional. Either may be a saddle. This method missed our own marks against measurements. In r²SCAN+rVV10, dimers' binding on metals had a median error of 47% (0.09 eV; always guessing the measured median gives 34%), too strong in 6 of 14, with the right sign in 10 of 11 changes over 0.1 eV. Lone atoms' binding, nearly all on metals, had a median error of 26% (0.53 eV; always guessing the measured median gives 15%), too strong in 21 of 26, with the right sign in 48 of 62 changes over 0.1 eV. Whether the flat cluster of six is the lower gave the observed wetting in 50 of 59 pairs, and wrongly said 'wets' in 9 and 'does not wet' in 0, while guessing that metals alone are wetted gets 50. No nitride, silica or passivated face was among these. The search can miss a form's lowest cluster, and the slab, its mesh or a sheet's cell can be too small. A search of twice the effort from another seed, on 25 random pairs whose surface mostly stays intact, ended over 0.1 eV lower for 8 of 129 structures and as much higher for 1 (by at most 1.2 eV, or 11% of that one's binding against free atoms). It found 6 forms that the first hadn't, and missed 3. With a denser mesh (and a metal one layer thicker) or a wider sheet, the binding per atom of 12 clusters of four against free atoms moved by at most 0.09 eV (2%). Heaped less flat moved by at most 0.11 eV (10% of its mean size), but for one case whose new search missed the lowest heap, by 2.0 eV."], "members": [{"member": "2 atoms", "note": "Its own record lists doubts.", "PBEsol": 0.15, "r²SCAN+rVV10": 0.24, "RPBE": -0.09}, {"member": "3 atoms", "note": "Its own record lists doubts.", "PBEsol": 0.02, "r²SCAN+rVV10": 0.11, "RPBE": -0.18}, {"member": "4 atoms", "note": "Its own record lists doubts.", "PBEsol": 0.01, "r²SCAN+rVV10": 0.1, "RPBE": -0.19}, {"member": "5 atoms", "note": "Its own record lists doubts.", "PBEsol": -0.06, "r²SCAN+rVV10": 0.04, "RPBE": -0.24}, {"member": "6 atoms", "note": "Its own record lists doubts.", "PBEsol": -0.12, "r²SCAN+rVV10": -0.01, "RPBE": -0.29}], "agreement": {"margin": 0.04, "r²SCAN+rVV10 against PBEsol": {"on_each_member's_sign": {"agree": 1, "disagree": 0, "too_close_to_tell": 4}, "on_each_pair's_order": {"agree": 9, "disagree": 0, "too_close_to_tell": 1}, "mean_difference": 0.096, "mean_absolute_difference_as_percent_of_the_mean_size": 133.3, "mean_absolute_difference_in_changes_between_members_as_percent_of_their_mean_size": 8.1}, "RPBE against PBEsol": {"on_each_member's_sign": {"agree": 2, "disagree": 1, "too_close_to_tell": 2}, "on_each_pair's_order": {"agree": 9, "disagree": 0, "too_close_to_tell": 1}, "mean_difference": -0.198, "mean_absolute_difference_as_percent_of_the_mean_size": 275.0, "mean_absolute_difference_in_changes_between_members_as_percent_of_their_mean_size": 25.8}}}, {"quantity": "heaped less flat, for the whole cluster (positive if flat is lower), in eV", "methods_and_checks": ["Slab DFT in our DFT code, on the lowest flat and heaped clusters that a search with learned potentials and DFT found. Each semilocal method relaxed those, and any hybrid's or VASP's values are single points. A positive binding is a gain. One that breaks or much stretches a bond of the slab counts as reacted, and is used only where no other was found, or where most clusters react. A cluster is heaped if an atom sits on top of others, or stands over 1.2 Å above one and clearly further from the slab, so an upright one counts. Any other is called flat, and can be tilted, puckered or even three-dimensional. Either may be a saddle. This method missed our own marks against measurements. In r²SCAN+rVV10, dimers' binding on metals had a median error of 47% (0.09 eV; always guessing the measured median gives 34%), too strong in 6 of 14, with the right sign in 10 of 11 changes over 0.1 eV. Lone atoms' binding, nearly all on metals, had a median error of 26% (0.53 eV; always guessing the measured median gives 15%), too strong in 21 of 26, with the right sign in 48 of 62 changes over 0.1 eV. Whether the flat cluster of six is the lower gave the observed wetting in 50 of 59 pairs, and wrongly said 'wets' in 9 and 'does not wet' in 0, while guessing that metals alone are wetted gets 50. No nitride, silica or passivated face was among these. The search can miss a form's lowest cluster, and the slab, its mesh or a sheet's cell can be too small. A search of twice the effort from another seed, on 25 random pairs whose surface mostly stays intact, ended over 0.1 eV lower for 8 of 129 structures and as much higher for 1 (by at most 1.2 eV, or 11% of that one's binding against free atoms). It found 6 forms that the first hadn't, and missed 3. With a denser mesh (and a metal one layer thicker) or a wider sheet, the binding per atom of 12 clusters of four against free atoms moved by at most 0.09 eV (2%). Heaped less flat moved by at most 0.11 eV (10% of its mean size), but for one case whose new search missed the lowest heap, by 2.0 eV."], "members": [{"member": "4 atoms", "note": "Its own record lists doubts.", "PBEsol": 1.81, "r²SCAN+rVV10": 1.82, "RPBE": 1.63}, {"member": "5 atoms", "note": "Its own record lists doubts.", "PBEsol": 1.91, "r²SCAN+rVV10": 1.86, "RPBE": 1.74}, {"member": "6 atoms", "note": "Its own record lists doubts.", "PBEsol": 1.99, "r²SCAN+rVV10": 1.87, "RPBE": 1.82}], "agreement": {"margin": 0.05, "r²SCAN+rVV10 against PBEsol": {"on_each_member's_sign": {"agree": 3, "disagree": 0}, "on_each_pair's_order": {"agree": 0, "disagree": 0, "too_close_to_tell": 3}, "mean_difference": -0.0533, "mean_absolute_difference_as_percent_of_the_mean_size": 3.2, "mean_absolute_difference_in_changes_between_members_as_percent_of_their_mean_size": 72.2}, "RPBE against PBEsol": {"on_each_member's_sign": {"agree": 3, "disagree": 0}, "on_each_pair's_order": {"agree": 3, "disagree": 0}, "mean_difference": -0.173, "mean_absolute_difference_as_percent_of_the_mean_size": 9.1, "mean_absolute_difference_in_changes_between_members_as_percent_of_their_mean_size": 5.6}}}]}